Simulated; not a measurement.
{"subject": "Segregation of Mo to the Σ3 (112)[1-10] symmetric tilt boundary of Ir (fcc)", "series": ["Guests at the Σ3 (112)[1-10] symmetric tilt boundary of Ir (fcc), in which the guest changes", "Mo at the grain boundaries of Ir (fcc), in which the boundary changes", "Mo at the Σ3 (112)[1-10] symmetric tilt boundary of fcc metals, in which the host changes"], "method": "Plane-wave PAW r²SCAN, at a cutoff of 570 eV, with no spin–orbit coupling, zero-point energy or entropy. The periodic cell has 128 sites and one guest for every 0.72 nm² of the boundary, 8.6 Å from its images. Its size is fixed, and its second boundary, whose atoms are held, is 12.8 Å away. The learned potential PET-MAD proposed forms at the boundary from 20 starts. r²SCAN relaxed 6 of those forms, mostly the likeliest to be lowest. The perfect crystal, in a cell of 108 sites, was searched likewise. The starts had the guest both on sites and in holes, and an atom that it replaces goes to the perfect crystal. One of the forms at the boundary came instead from our search for this guest's hops. A guest beside a vacancy wasn't tried, and a large one may lie lower there. Relaxations ran to 0.015 eV/Å, looser than the program's default, on 5 k-points with a Gaussian smearing of 0.25 eV. Each energy is a single point on 31 k-points, at a smearing of 0.15 eV, with a search for lower electronic states, extrapolated to no smearing. In those the program solves a few k-points and interpolates to the rest, which isn't its default, and the search's trials take a coarser mesh. The other cells' meshes are about as dense. The other methods are such single points on r²SCAN's lowest structures, scaled to their own volume of Ir: PBEsol (330 eV, lengths × 0.9959) and RPBE (330 eV, lengths × 1.011). Neighbours are an element's atoms up to 1.25 times as far as its nearest. A segregation energy is a form's energy less that of the guest's lowest form in the perfect crystal, so a negative one means that the boundary binds it. Whether the guest would dissolve or precipitate isn't tested.", "known_errors": "In our tests on 14 cases in metals, twice the area moved the lowest segregation energy by 0.04 eV on average (6% of the mean size, and at most 0.20 eV), and the change in the work of separation by 0.05 eV on average (5% of the mean size, and at most 0.39 eV). Harder searches on other potentials found a form over 0.05 eV lower, in the bulk or at the boundary, in none of 40 random cases, and on the faces in 1 of 40.", "lab_check": "This sort missed its lab check, of segregation energies in metals. Differences between guests' enthalpies in one metal were off by 0.43 eV, or 139% of their measured size. The median of three of our higher-energy boundaries stood for a polycrystal. Ours is the lowest site's energy at 0 K, while a measurement is made hot, and averages over many sites.", "clean_boundary": {"method": "r²SCAN", "crystal": "fcc", "sigma": 3, "disorientation_deg": 60.0, "energy_J_m2": 0.97, "excess_volume_A": 0.23, "work_of_separation_J_m2": 4.98, "roomiest_hole_radius_A": 2.07, "roomiest_hole_radius_in_the_bulk_A": 1.92, "repeat_in_coincidence_cells": 1, "found_by": "A search of 2,336 trials on interatomic potentials, ranked by the learned PET-MAD, varied the grains' slide, the boundary's number of atoms and its repeat, at the crystal's composition. r²SCAN relaxed the lowest candidates, and this is the lowest of those that ended soundly, or the simplest that ties with it."}, "in_the_perfect_crystal": [{"form": "in place of Ir", "r²SCAN": {"site_without_the_guest": {"neighbours": "12 Ir at a mean 2.72 Å", "Voronoi_volume_A3": 14.2}, "guest_to_neighbours_A": {"Ir": [2.7, 2.7, 2.7, 2.7, 2.7, 2.7, 2.7, 2.7, 2.7, 2.7, 2.7, 2.7]}, "guest_Voronoi_volume_A3": 14.0, "largest_move_of_the_host_A": 0.03, "guest_Bader_charge_e": 1.23}}], "at_the_boundary": [{"form": "in place of Ir, 4.4 Å from the plane", "such_places_per_nm2": 11.05, "r²SCAN": {"site_without_the_guest": {"neighbours": "12 Ir at a mean 2.72 Å", "Voronoi_volume_A3": 14.3}, "guest_to_neighbours_A": {"Ir": [2.67, 2.67, 2.67, 2.7, 2.7, 2.71, 2.71, 2.73, 2.73, 2.74, 2.74, 2.78]}, "guest_Voronoi_volume_A3": 14.1, "largest_move_of_the_host_A": 0.02, "guest_Bader_charge_e": 1.23, "segregation_energy_eV": -0.05}}, {"form": "in place of Ir, 2.8 Å from the plane (the tightest site)", "such_places_per_nm2": 11.05, "r²SCAN": {"site_without_the_guest": {"neighbours": "12 Ir at a mean 2.71 Å", "Voronoi_volume_A3": 14.1}, "guest_to_neighbours_A": {"Ir": [2.65, 2.65, 2.66, 2.68, 2.68, 2.7, 2.7, 2.7, 2.75, 2.75, 2.76, 2.76]}, "guest_Voronoi_volume_A3": 14.0, "largest_move_of_the_host_A": 0.04, "guest_Bader_charge_e": 1.21, "segregation_energy_eV": 0.1}}, {"form": "in place of Ir, 3.7 Å from the plane", "such_places_per_nm2": 11.05, "r²SCAN": {"site_without_the_guest": {"neighbours": "12 Ir at a mean 2.72 Å", "Voronoi_volume_A3": 14.2}, "guest_to_neighbours_A": {"Ir": [2.67, 2.68, 2.68, 2.68, 2.7, 2.7, 2.7, 2.71, 2.71, 2.74, 2.74, 2.77]}, "guest_Voronoi_volume_A3": 14.0, "largest_move_of_the_host_A": 0.03, "guest_Bader_charge_e": 1.21, "segregation_energy_eV": 0.16}}, {"form": "in place of Ir, 1.4 Å from the plane", "such_places_per_nm2": 11.05, "r²SCAN": {"site_without_the_guest": {"neighbours": "11 Ir at a mean 2.68 Å", "Voronoi_volume_A3": 14.3}, "guest_to_neighbours_A": {"Ir": [2.6, 2.6, 2.65, 2.66, 2.66, 2.69, 2.69, 2.72, 2.72, 2.74, 2.74]}, "guest_Voronoi_volume_A3": 14.3, "largest_move_of_the_host_A": 0.05, "guest_Bader_charge_e": 1.22, "segregation_energy_eV": 0.17}}, {"form": "in place of Ir, 2.0 Å from the plane (the roomiest site)", "such_places_per_nm2": 11.05, "r²SCAN": {"site_without_the_guest": {"neighbours": "11 Ir at a mean 2.73 Å", "Voronoi_volume_A3": 15.3}, "guest_to_neighbours_A": {"Ir": [2.67, 2.68, 2.69, 2.71, 2.71, 2.73, 2.73, 2.73, 2.73, 2.79, 2.84]}, "guest_Voronoi_volume_A3": 15.3, "largest_move_of_the_host_A": 0.05, "guest_Bader_charge_e": 1.2, "segregation_energy_eV": 0.32}}, {"form": "in place of Ir, 0.5 Å from the plane", "such_places_per_nm2": 11.05, "r²SCAN": {"site_without_the_guest": {"neighbours": "10 Ir at a mean 2.69 Å", "Voronoi_volume_A3": 15.2}, "guest_to_neighbours_A": {"Ir": [2.62, 2.62, 2.66, 2.66, 2.66, 2.66, 2.7, 2.72, 2.72, 2.79]}, "guest_Voronoi_volume_A3": 15.1, "largest_move_of_the_host_A": 0.04, "guest_Bader_charge_e": 1.22, "segregation_energy_eV": 0.35}}], "lowest_form": {"segregation_energy_eV": {"r²SCAN": -0.05, "PBEsol": -0.06, "RPBE": -0.05}, "agreement": "In PBEsol the boundary binds the guest. In r²SCAN and RPBE the value is within 0.05 eV of zero. They span 0.01 eV, or 17% of the largest."}, "cohesion": {"method": "The cell is parted at the weakest cut that was found for the clean boundary (others may be as weak) by 13 Å of vacuum, with a dipole correction, and relaxed. The change in the work of separation is the guest's energy on the faces less that in its lowest form at the boundary (Rice and Wang's measure), so a positive one strengthens it and a negative one embrittles it. This is ideal brittle parting, with no plasticity, and it matters only as far as the guest gathers there. r²SCAN relaxed 3 of the potential's forms on the faces.", "lab_check": "This sort passed its lab check, of the sign of a guest's effect on cohesion in metals. Most of those measurements are loose, and the size of the change is unchecked.", "with_the_guest_in_its_lowest_form_on_or_just_under_either_face": {"form": "in place of Ir, 3.7 Å beneath the outermost plane of a face", "r²SCAN": {"site_without_the_guest": {"neighbours": "12 Ir at a mean 2.72 Å", "Voronoi_volume_A3": 14.2}, "guest_to_neighbours_A": {"Ir": [2.62, 2.66, 2.66, 2.7, 2.7, 2.7, 2.7, 2.72, 2.72, 2.75, 2.75, 2.79]}, "guest_Voronoi_volume_A3": 14.0, "largest_move_of_the_host_A": 0.04, "guest_Bader_charge_e": 1.25, "change_in_work_function_eV": -0.01, "segregation_energy_eV": -0.18}, "change_in_work_of_separation_eV_per_guest": {"r²SCAN": -0.13, "PBEsol": -0.11, "RPBE": -0.12}, "at_this_coverage": {"r²SCAN": {"J_m2": -0.03, "percent_of_the_clean_work": -0.6}}, "agreement": "The methods agree on the sign. In r²SCAN, PBEsol and RPBE it lowers the work of separation of the boundary. They span 0.02 eV, or 15% of the largest."}, "with_the_guest_left_where_that_cut_finds_it": "the same form"}, "structure": {"about": "The lowest form at the boundary, relaxed in r²SCAN, in Å, from the guest outwards. The boundary is normal to z.", "cell": [[5.438, 6.66, 0.0], [-5.438, 6.66, 0.0], [0.0, 0.0, 25.569]], "atoms": "Mo 0.00 0.00 0.00; Ir -1.35 -2.20 0.65; Ir 1.36 -2.20 0.65; Ir 0.00 2.20 1.51; Ir 2.70 0.01 -0.04; Ir -2.70 0.01 -0.04; Ir -1.38 0.03 2.34; Ir 1.37 0.03 2.34; Ir 1.35 2.21 -0.85; Ir -1.35 2.21 -0.85; Ir 1.35 0.01 -2.38; Ir -1.35 0.01 -2.39; Ir 0.00 -2.22 -1.67; Ir 0.00 -2.21 2.98; Ir 2.71 2.20 1.52; Ir -2.71 2.20 1.52; Ir -2.71 -2.21 -1.69; Ir 2.71 -2.21 -1.69; Ir 0.00 2.21 -3.21; Ir 2.72 -2.22 2.98; Ir -2.73 -2.22 2.98; Ir 1.35 2.28 3.82; Ir -1.36 2.28 3.82; Ir 0.00 -4.44 1.51; Ir -1.36 4.45 0.66; Ir 1.36 4.45 0.66; Ir 4.08 0.02 2.34; Ir -4.08 0.02 2.34; Ir 1.36 -4.44 -0.86; Ir -1.36 -4.44 -0.86; Ir 4.08 0.01 -2.39; Ir -4.08 0.01 -2.39; Ir 0.00 -0.01 -4.73; Ir 0.00 4.43 -1.68; Ir -2.72 2.22 -3.20; Ir 2.72 2.22 -3.20; Ir 1.36 -2.23 -4.03; Ir -1.36 -2.23 -4.03; Ir 1.35 -1.07 4.90; Ir -1.36 -1.07 4.90; Ir 0.00 4.46 2.99; Ir 2.73 -0.01 -4.75; Ir -2.73 -0.01 -4.75; Ir 0.00 -4.46 -3.22; Ir 0.00 1.11 5.73; Ir 1.36 -4.38 3.81; Ir -1.36 -4.38 3.81; Ir -1.36 4.43 -4.03; Ir 1.36 4.43 -4.03; Ir -1.36 2.21 -5.58; Ir 1.36 2.21 -5.58; Ir 2.72 1.11 5.73; Ir -2.72 1.11 5.73; Ir 4.07 -1.06 4.90; Ir -4.08 -1.06 4.90; Ir 0.00 -6.65 -0.04; Ir 0.00 -2.25 -6.42; Ir -1.36 -0.01 -7.05; Ir 1.36 -0.01 -7.05; Ir -1.36 -4.44 -5.59; Ir 1.36 -4.44 -5.59; Ir 0.00 -1.12 7.20; Ir 1.36 -3.32 6.37; Ir -1.36 -3.32 6.37; Ir 1.36 3.35 6.37; Ir -1.36 3.35 6.37; Ir -2.72 -2.25 -6.42; Ir 2.72 -2.25 -6.42; Ir 2.72 -1.12 7.20; Ir -2.72 -1.12 7.20; Ir 0.00 4.41 -6.41; Ir 0.00 -5.55 5.72; Ir -4.08 -0.01 -7.05; Ir 4.08 -0.01 -7.05; Ir 0.00 6.64 -4.73; Ir 0.00 2.16 -7.89; Ir -1.36 1.11 8.05; Ir 1.36 1.11 8.05; Ir -2.72 2.16 -7.89; Ir 2.72 2.16 -7.89; Ir 0.00 -1.17 -8.97; Ir 0.00 -4.50 -7.89; Ir 0.00 5.55 7.20; Ir 4.08 1.11 8.05; Ir -4.08 1.11 8.05; Ir 0.00 3.33 8.75; Ir 0.00 -3.33 8.75; Ir -2.72 -1.17 -8.97; Ir 2.72 -1.17 -8.97; Ir -1.36 -1.12 9.57; Ir 1.36 -1.12 9.57; Ir 2.72 -3.33 8.75; Ir 2.72 3.33 8.75; Ir -1.36 3.32 -9.80; Ir 1.36 3.32 -9.80; Ir -1.36 -3.34 -9.80; Ir 1.36 -3.34 -9.80; Ir 0.00 1.09 10.39; Ir 4.08 -1.12 9.57; Ir -4.08 -1.12 9.57; Ir 0.00 1.08 -10.44; Ir 0.00 5.49 -8.97; Ir 2.72 1.09 10.39; Ir -2.72 1.09 10.39; Ir -2.72 1.08 -10.44; Ir 2.72 1.08 -10.44; Ir -1.36 -1.12 -11.27; Ir 1.36 -1.12 -11.27; Ir -1.36 -3.33 11.11; Ir 1.36 -3.33 11.11; Ir 1.36 3.33 11.11; Ir -1.36 3.33 11.11; Ir 0.00 -5.56 10.39; Ir 0.00 -5.58 -10.44; Ir 0.00 -1.12 11.92; Ir -4.08 -1.12 -11.27; Ir 4.08 -1.12 -11.27; Ir 2.72 -1.12 11.92; Ir -2.72 -1.12 11.92; Ir 0.00 3.31 -12.13; Ir 0.00 -3.35 -12.13; Ir 2.72 3.31 -12.13; Ir -2.72 3.31 -12.13; Ir 1.36 1.10 12.74; Ir -1.36 1.10 12.74; Ir 0.00 5.54 11.92; Ir -4.08 1.10 12.74; Ir 4.08 1.10 12.74"}, "run_times": ["relaxations with the learned potential PET-MAD, which propose the guest's sites, 3 runs (108 to 128 atoms): 102 to 174 s each on 16 vCPUs (AMD EPYC).", "r²SCAN relaxation, 4 runs (108 to 109 atoms): 135 to 540 s each on 8 vCPUs (AMD EPYC, Intel Xeon).", "r²SCAN single point, with a search for lower electronic states, in the DFT code, 7 runs (108 to 128 atoms): 302 to 3,345 s each on 16 vCPUs (AMD EPYC, Intel Xeon).", "PBEsol stresses of the perfect crystal, for its lattice, in the DFT code (1 atoms): 5 s on 16 vCPUs (AMD EPYC).", "PBEsol single point, with a search for lower electronic states, in the DFT code, 2 runs (108 atoms): 139 to 237 s each on 8 vCPUs (AMD EPYC).", "RPBE stresses of the perfect crystal, for its lattice, in the DFT code (1 atoms): 5 s on 16 vCPUs (AMD EPYC).", "RPBE single point, with a search for lower electronic states, in the DFT code, 2 runs (108 atoms): 145 to 235 s each on 8 vCPUs (AMD EPYC).", "r²SCAN relaxation (128 atoms): 15 s on one H200.", "r²SCAN relaxation, 6 runs (128 atoms): 377 to 520 s each on 16 vCPUs (AMD EPYC, AMD EPYC 9755).", "r²SCAN relaxation, 6 runs (128 atoms): 14 to 17 s each on one H100.", "r²SCAN single point, with a search for lower electronic states, in the DFT code, 2 runs (128 atoms): 47 to 75 s each on one H200.", "r²SCAN single point, with a search for lower electronic states, in the DFT code, 3 runs (128 atoms): 54 to 86 s each on one H100.", "PBEsol single point, with a search for lower electronic states, in the DFT code, 2 runs (128 atoms): 21 to 28 s each on one H100.", "PBEsol single point, with a search for lower electronic states, in the DFT code, 2 runs (128 atoms): 24 to 28 s each on one H200.", "RPBE single point, with a search for lower electronic states, in the DFT code, 2 runs (128 atoms): 28 to 30 s each on one H100.", "RPBE single point, with a search for lower electronic states, in the DFT code, 2 runs (128 atoms): 25 to 26 s each on one H200."]}